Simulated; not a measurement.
{"formula": "Y3BiO7", "space_group": "P-1", "property": "pair of antisites", "of": {"defect": "Bi and Y on each other's sites", "charge": 0}, "method": {"name": "r²SCAN supercell, relaxed in a fixed cell", "program": "dft", "known_error": "It wasn't checked against measurement; in our tests larger cells changed it by up to 0.52 eV, and may change it by more where the two atoms aren't neighbours or leave their sites."}, "notes": ["Two nearby atoms of unlike elements, from among Bi and Y, were exchanged in a supercell of 88 atoms that repeats every 10.1 Å, and all atoms were relaxed in the fixed cell.", "Only the neutral defect was calculated, though in a crystal with a gap a charged one may cost less.", "An element's sites are numbered in the order in which the structure lists them.", "The values leave out spin–orbit coupling.", "The remaining notes are on the crystal's structure and ground state.", "The gap in r²SCAN is typically 20 to 30% too narrow, by our tests."], "caution": "The crystal's structure or ground state is in some doubt; see the notes after the results.", "structure": {"cell": {"a": 6.497, "b": 6.488, "c": 7.643, "alpha": 73.1, "beta": 89.69, "gamma": 81.3}, "sites": [["Y", "2i", 0.2651, 0.4768, 0.3869], ["Y", "2i", 0.271, 0.4629, 0.8827], ["Y", "2i", 0.462, 0.9944, 0.2516], ["Bi", "1a", 0, 0, 0], ["Bi", "1b", 0, 0, 0.5], ["O", "2i", 0.0672, 0.6517, 0.6206], ["O", "2i", 0.0741, 0.6708, 0.0366], ["O", "2i", 0.1209, 0.9013, 0.2754], ["O", "2i", 0.2964, 0.0712, 0.5145], ["O", "2i", 0.2996, 0.0759, 0.9517], ["O", "2i", 0.4436, 0.3515, 0.1671], ["O", "2i", 0.4545, 0.3624, 0.6555]], "relaxed_in": "r²SCAN", "starting_structure": "a guess, made by putting other elements into another crystal's structure, and relaxing or resizing it with learned potentials"}, "values": {"energy_to_exchange_two_nearby_atoms_eV": 0.84}, "ground_state": {"method": "r²SCAN", "program": "dft", "energy_above_hull_meV_per_atom": 0, "magnetic_order": "none"}, "notes_on_the_results": {"notes": ["The cheapest pair is Bi2–Y3 (4.00 Å), whose exchange takes 0.84 eV.", "The mean distance to the atoms that were nearest to each site goes from 2.11 to 2.25 Å with Y on Bi2's site (6 O, which end at 2.15 to 2.35 Å) and from 2.31 to 2.21 Å with Bi on Y3's site (7 O, which end at 2.03 to 2.42 Å).", "The crystal's gap in r²SCAN is 2.09 eV, and the swap leaves no level deep in it, and no free electrons or holes. Its empty levels lie down to about 0.3 eV under the conduction band.", "A learned potential (PET-OMat) gave DFT its first guesses, and found no other low minimum by pushing the atoms around this pair, leaving aside any in which it goes back. Also relaxed: Bi2–Y3 (3.54 Å), 0.01 eV higher; Bi2–Y2 (4.01 Å), 0.21 eV higher; Bi2–Y1 (3.65 Å), 0.49 eV higher; Bi1–Y3 (3.56 Å), 0.55 eV higher; Bi1–Y3 (3.98 Å), 0.70 eV higher; Bi1–Y2 (4.00 Å), 0.74 eV higher; Bi2–Y1 (3.89 Å), 0.77 eV higher; Bi1–Y2 (3.60 Å), 0.84 eV higher; Bi1–Y1 (3.96 Å), 1.25 eV higher.", "The remaining notes are on the crystal's structure and ground state.", "Learned potentials relaxed some other structures of this formula and put them higher, and DFT didn't calculate them, so one may still be lower."]}, "run_times": {"this_property": ["The learned potential PET-OMat, relaxations of a supercell with an antisite pair (88 atoms, 10 defect positions): 69 s on 16 vCPUs (Intel Xeon).", "r²SCAN relaxation in a fixed cell, 11 runs (88 atoms, 8 k-points): from 30 s (5 steps) to 64 s (8 steps) on 16 vCPUs (AMD EPYC), summing to 8.3 min.", "r²SCAN single point, 23 runs: from 10 s (22 atoms, 72 k-points) to 59 s (88 atoms, 8 k-points, spin-polarised) on 16 vCPUs (AMD EPYC), summing to 18 min.", "r²SCAN single point (22 atoms, 32 k-points): 20 s on 4 vCPUs (AMD EPYC).", "Together these used 7.4 vCPU-hours.", "Its runs, timed or not, include those on the perfect crystal."]}}